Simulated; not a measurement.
{"title": "In (adatom) + Al (top layer) → In (top layer) + Al (adatom), on AlAs(110)", "sort": "incorporation of an adatom", "process": "epitaxy on AlAs from the vapour, or its doping, pretreatment or contamination", "equation": "In (adatom) + Al (top layer) → In (top layer) + Al (adatom)", "surface": "AlAs(110): unreconstructed, and the face of cleavage rather than the usual one of growth. It is clean.", "series": [{"series": "incorporation of an adatom, as the crystal changes (dopant: In; its sublattice: cation sites; face: (110); cover: none)", "what_changes": "the crystal", "here": "AlAs"}, {"series": "incorporation of an adatom, as the dopant changes (its sublattice: cation sites; crystal: AlAs; face: (110); cover: none)", "what_changes": "the dopant", "here": "In"}], "method": {"slab": "The slab has 5 atomic layers, and was built at the bulk's r²SCAN+rVV10 lattice constants. Its lowest layer is held, as is the underside's ending of H. The top's reconstruction and cover were chosen, and weren't tested against others. For this record DFT relaxed all but the 24 held atoms of the slab's 73 (Al₃₀InAs₃₀H₁₂), in a periodic cell of 12.02 by 11.33 Å at 90° (1.36 nm²) that is 25 Å high.", "dft": "Plane-wave PAW DFT in our DFT code, with a cutoff of 510 eV (around which the plane waves fade out), a 2×2 mesh of k-points shifted from Γ by 0.5 and 0.5 of a step, Gaussian smearing of 0.02 eV and a dipole correction. Structures were converged on r²SCAN+rVV10's own forces, to 0.03 eV/Å unless a doubt says otherwise, by our optimiser, in which a learned potential only chooses the next point. Each energy is then a single point with a search for lower electronic states, magnetic ones included. The values in HSE06-D3(BJ), rev-vdW-DF2 and RPBE are such single points on r²SCAN+rVV10's structures, and not those methods' own minima or saddles. RPBE has no dispersion term, so can put a state that dispersion binds, as it does a large adsorbed molecule, far too high.", "search": "Where a state's sites or forms were searched, that was done with the potential PET-MAD (PET-MAD-S 1.6, learned from r²SCAN without spin), with D3(BJ) added. DFT relaxed the lowest few, and its lowest is given, passing over any that were seen to have split or swapped atoms. A lower form may exist.", "warnings": "The optimiser's points go through the program's interface for dynamics, which can warn of a trajectory's energy whenever the search jumps to an unrelated structure. A real change of electronic state at a given structure shows against its single point, and is then listed as a doubt."}, "known_errors": ["This sort of energy hasn't been checked against measurements.", "On our structures, mostly of non-metals, VASP's single points repeated 133 of r²SCAN+rVV10's barriers to 0.008 eV on average (1% of their mean size), and 159 reaction energies to 0.012 eV (1%). A finer k-mesh moved such values by under 0.01 eV on average (under 1%), and by 0.17 eV at most.", "Energies are electronic ones, extrapolated to no smearing, with no zero-point, thermal or entropy terms and no spin–orbit coupling. They hold for this slab and coverage, and the slab's size wasn't varied for this case."], "values": [{"quantity": "incorporation energy", "definition": "The change in energy as an adatom of In and one Al atom of the top layer swap roles, which is negative where that is favoured. Each adatom is in the lowest place that was found near the site, other than those in which it enters the lattice, which can be lower. No path between the two was calculated.", "eV": {"r²SCAN+rVV10": 1.0, "HSE06-D3(BJ)": 0.95, "rev-vdW-DF2": 1.04, "RPBE": 1.04}, "agreement": "The slab's 3 methods with dispersion agree on the sign, and span 0.09 eV, or 9% of r²SCAN+rVV10's value. RPBE, without dispersion, has the same sign as r²SCAN+rVV10."}], "notes": ["HSE06-D3(BJ)'s values are less sure, since the program warned of the state “In as an adatom” (dispersion reference change)."], "states": {"about": "All of these are r²SCAN+rVV10's, unless a key names another method. An atom's number is its place in the cell, and a bonded neighbour is any atom within about 1.3 times the sum of the covalent radii, which at a saddle can be a mere contact. Atoms' moments are Hirshfeld's. A slab's gap and edges are those of the whole thin slab at its k-points, surface states and underside included, so they aren't the material's own. Those points omit Γ, so they can overstate even the slab's gap, and serve only to compare states. The dipole is the whole cell's, and is positive where its positive end is on top.", "each": [{"state": "In as an adatom", "formula": "Al₃₀InAs₃₀H₁₂", "forms_relaxed_by_dft": 2, "bonded_neighbours_Å": {"In73": "Al2 2.95, As4 3.12, As5 3.12", "Al8": "As20 2.39, As5 2.41, As4 2.41"}, "bader_charges_e": {"In73": 0.28, "Al8": 1.99}, "moments_muB": {"cell": 1.0, "In73": 0.44, "Al2": 0.24}, "gap_eV": {"r²SCAN+rVV10": 0.7, "HSE06-D3(BJ)": 0.93}, "band_edges_from_the_vacuum_eV": {"r²SCAN+rVV10": {"highest_filled": -4.43, "lowest_empty": -3.73}, "HSE06-D3(BJ)": {"highest_filled": -4.49, "lowest_empty": -3.57}}, "dipole_e_Å": 0.21, "positions_Å": "Al2 4.01 -0.21 15.18; As4 2.04 4.02 15.45; As5 5.97 4.01 15.45; Al8 4.01 5.25 14.79; As20 4.01 7.08 13.26; In73 4.01 2.13 16.97"}, {"state": "In in the top layer, and the Al atom that it displaced as an adatom nearby", "formula": "Al₃₀InAs₃₀H₁₂", "forms_relaxed_by_dft": 4, "bonded_neighbours_Å": {"Al73": "As6 2.58, As5 2.60, As15 2.95, Al3 2.61", "In8": "As4 2.54, As20 2.58, As5 2.67"}, "bader_charges_e": {"Al73": 0.74, "In8": 0.78}, "moments_muB": {"cell": 1.0, "Al7": 0.24}, "gap_eV": {"r²SCAN+rVV10": 0.56, "HSE06-D3(BJ)": 0.66}, "band_edges_from_the_vacuum_eV": {"r²SCAN+rVV10": {"highest_filled": -4.34, "lowest_empty": -3.78}, "HSE06-D3(BJ)": {"highest_filled": -4.3, "lowest_empty": -3.64}}, "dipole_e_Å": 0.21, "positions_Å": "Al3 8.03 -0.23 15.19; As4 1.85 3.74 15.68; As5 6.16 3.94 15.45; As6 9.88 4.00 15.53; In8 3.83 5.15 14.96; As15 8.07 1.32 13.21; As20 4.04 7.08 13.25; Al73 8.05 2.25 16.01"}]}, "run_times": ["relaxations with the learned potential PET-MAD and D3(BJ), 2 runs (73 atoms): 67 to 86 s each on 8 vCPUs (AMD EPYC).", "r²SCAN+rVV10 relaxation in our DFT code, with the learned potential PET-MAD choosing the steps, 6 runs (73 atoms): 381 to 772 s each on 16 vCPUs (AMD EPYC, AMD EPYC 9755, AMD EPYC 9R45, Intel Xeon 6975P-C, Intel Xeon Platinum 8488C).", "r²SCAN+rVV10 single point in our DFT code, with a search for lower electronic states, 6 runs (73 atoms): 141 to 339 s each on 16 vCPUs (AMD EPYC, Intel Xeon).", "rev-vdW-DF2 single point in our DFT code, with a search for lower electronic states, 2 runs (73 atoms): 217 to 238 s each on 16 vCPUs (AMD EPYC 9755, Intel Xeon).", "RPBE single point in our DFT code, with a search for lower electronic states, 2 runs (73 atoms): 184 to 255 s each on 16 vCPUs (Intel Xeon, Intel Xeon 6975P-C).", "HSE06-D3(BJ) single point in our DFT code, with a search for lower electronic states, 2 runs (73 atoms): 627 to 672 s each on 16 vCPUs (AMD EPYC, Intel Xeon 6975P-C)."]}